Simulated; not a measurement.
{"material": "P6/mmm NbAu₂(11-20) on I-42m Ag₂ZnSnS₄(001)", "family": "metals on semiconductors and insulators", "design": {"substrate": "Ag2ZnSnS4", "film": "NbAu2", "fit": 1}, "method": "One abrupt interface between two stoichiometric slabs in vacuum, at 0 K, with the film strained to the substrate. Indices are on the axes of each space group's standard setting. Each crystal was relaxed beforehand in r²SCAN+rVV10 in VASP. The learned potential PET-MAD ranked its faces and endings, and with D3 chose the arrangement, and but for magnetic metals and some other magnets set the film's thinning and inner displacements and each slab's far face, which DFT holds as they are. r²SCAN+rVV10 in our DFT code (PAW, 480 eV, dipole correction) relaxed up to 6 Å on each side of the interface, and the same atoms of each slab alone, for up to three pairs of endings. The values are those of the pair with the highest work of separation less the cost of its two cuts, which is the potential's less what the bare slabs gain in DFT. Band edges are those of the unstrained bulk crystals in HSE06, plus any spin–orbit shift from r²SCAN in VASP, lined up by the atoms' potentials in each slab's middle, and followed to the interface along any field there.", "check_against_measurements": {"summary": "The barriers were compared with published measurements on 249 pairs, whatever face was measured and with a pair's two barriers related by its measured gap, and were 0.45 eV off for electrons and 0.53 for holes (root mean square), with the largest misses on wide gaps. Their differences between two substrates under one metal beat predicting none, though for electrons only narrowly without the gaps of over 5 eV, but those between two metals on one substrate didn't: they were 0.44 eV off against 0.38, though 70% of those measured at 0.2 eV or more had the right sign. The works were compared with those of 62 pairs, mostly from liquid drops on ceramics or glass and then raised by 28% (the median by which the solid metals' calculated surface energies exceed their liquids' measured surface tensions), and were 0.76 J/m² too high on average, most of all on nitrides, SiC and diamond, and their differences were worse than predicting none (1.04 against 0.54 J/m²). The dipole is unchecked. Where two metals' barriers were calculated to differ by 0.65 eV or more, the measured difference was typically a third of that, so a ranking of metals is the calculation's, and may not hold in real contacts. The 25 electron barriers that were calculated at 0.6 eV or less, with 1.5 eV or more for holes, were 0.5 eV too low on average. About a fifth of the library was added after this comparison: most of its magnets, ordered alloys and semimetals, every crystal of over 24 atoms, and those with Pr, Nd or a noble gas. Eleven electron barriers with those metals, seven of them Cr's, were then 0.77 eV off, or 0.43 without Cr on BN, which was 2.2 eV too low. Three more were stopped unfinished.", "properties": {"electron barrier": {"bar": "missed, with an error in a change of substrate of 0.63 eV, against a bar of 0.40 and 1.31 for predicting no change", "least_change_taken_as_resolved": "0.65 eV"}, "hole barrier": {"bar": "missed, with an error in a change of substrate of 0.80 eV, against a bar of 0.40 and 1.71 for predicting no change", "least_change_taken_as_resolved": "0.8 eV"}}, "failed": {"a barrier's change between two metals on one substrate": "an error of 0.44 eV, against a bar of 0.40 and 0.38 for predicting no change", "work of separation": "an error in a change of 1.04 J/m², against a bar of 0.45 and 0.54 for predicting no change"}}, "warnings": ["Nothing tests how far the two crystals would react in time, or whether this interface could be grown. Other faces, endings or oxygen contents can give very different values."], "caution": "Some of these results are doubtful; see the notes after them.", "substrate": {"formula": "Ag2ZnSnS4", "space_group": "I-42m", "lattice_lengths_A": [5.451, 5.451, 12.152], "face": "(001)", "cells_in_the_ending": 1, "outer_planes_before_relaxing": "Ag, S₂ at 1.6 Å (the cut goes through a plane of Ag₂, and leaves it partly filled, with Ag)", "on_the_relaxed_bare_face": "each element's outermost atom lies at a depth of 0.0 Å for Ag, 0.4 Å for S, 1.8 Å for Zn and 1.9 Å for Sn", "hse06_gap_eV": 1.32, "r2scan_rvv10_gap_without_spin_orbit_coupling_eV": 0.64, "spin_orbit_coupling_included": true, "bare_ionisation_energy_eV": 5.62, "bare_electron_affinity_eV": 4.3}, "film": {"formula": "NbAu2", "space_group": "P6/mmm", "lattice_lengths_A": [4.65, 4.65, 2.733], "face": "(11-20)", "cells_in_the_ending": 1, "outer_planes_before_relaxing": "NbAu₂, NbAu₂ at 2.3 Å", "on_the_relaxed_bare_face": "each element's outermost atom lies at a depth of 0.0 Å for Au and 0.3 Å for Nb", "note": "The lattice lengths are the unstrained crystal's, and the bare levels the strained film's.", "bare_work_function_eV": 5.09}, "fit": "4 cells of NbAu₂(11-20) on 3 of Ag₂ZnSnS₄(001), with [0001] along [100], in 89.1 Å² and 156 atoms; the film is strained by +1.5% and −0.3% in the plane and −0.4% along its normal", "values": {"electron_barrier_eV": 0.56, "hole_barrier_eV": 0.76, "work_of_separation_J_per_m2": 1.62, "shortest_distance_across_A": 2.45, "interface_dipole_eV": 0.23}, "standard_errors": {}, "definitions": {"electron_barrier_eV": "The substrate's conduction edge less the Fermi level.", "hole_barrier_eV": "The Fermi level less the substrate's valence edge.", "work_of_separation_J_per_m2": "The energy to part the interface into two relaxed slabs, with the film still strained.", "shortest_distance_across_A": "The shortest distance between an atom of the substrate and one of the film.", "interface_dipole_eV": "How far joining raises the film's levels against the substrate's, from where a common vacuum level puts them."}, "search": ["the learned potential PET-MAD, with D3's dispersion, relaxed 32 placings, and has a work of separation of 1.62 J/m² for this one", "Ag₂ZnSnS₄ ends, before relaxing and in one cell of its face, in Ag, S₂ at 1.6 Å (the cut goes through a plane of Ag₂, and leaves it partly filled, with Ag)", "NbAu₂ ends, before relaxing and in one cell of its face, in NbAu₂, NbAu₂ at 2.3 Å"], "other_endings": [], "bonding": "shortest distance across 2.45 Å (Nb–S, the film's atom first); contacts within 1.17 times their covalent radii and 0.7 Å of both atoms' shortest: Nb–S 4.5 per nm² at 2.45 Å, Au–S 4.5 per nm² at 2.52–2.75 Å, Au–Ag 9.0 per nm² at 2.82–3.05 Å, Nb–Ag 2.2 per nm² at 2.88 Å", "structure": {"cell_A": [[5.451, 0.0, 0.0], [0.0, 16.352, 0.0], [0.0, 0.0, 48.0]], "symbols": "Ag S S Zn Sn S S Ag Ag S S Zn Sn S S Ag Ag S S Zn Sn S S Ag Ag S S Zn Sn S S Ag Ag S S Zn Sn S S Ag Ag S S Zn Sn S S Ag Ag S S Zn Sn S S Ag Ag S S Zn Sn S S Ag Ag S S Zn Sn S S Ag Ag S S Zn Sn S S Ag Ag S S Zn Sn S S Ag Ag S S Zn Sn S S Ag Nb Au Au Nb Au Au Nb Au Au Nb Au Au Nb Au Au Nb Au Au Nb Au Au Nb Au Au Nb Au Au Nb Au Au Nb Au Au Nb Au Au Nb Au Au Nb Au Au Nb Au Au Nb Au Au Nb Au Au Nb Au Au Nb Au Au Nb Au Au", "substrate_atoms": 96, "positions_from_the_learned_potential_A": [[2.72, 0.0, 7.0], [1.13, 1.62, 7.42], [4.31, 3.84, 7.41], [2.72, 2.73, 8.8], [5.45, 0.0, 8.86], [4.03, 1.4, 10.25], [1.42, 4.07, 10.25], [0.0, 2.73, 11.89], [2.73, 0.0, 11.89], [4.12, 4.12, 13.53], [1.33, 1.33, 13.53], [0.0, 0.0, 14.93], [2.73, 2.73, 14.93], [1.33, 4.12, 16.33], [4.12, 1.33, 16.33], [2.73, 0.0, 17.97], [0.0, 2.73, 17.97], [1.4, 1.4, 19.61], [4.05, 4.05, 19.61], [2.73, 2.73, 21.01], [0.0, 0.0, 21.01], [4.05, 1.4, 22.41], [1.4, 4.05, 22.41], [0.0, 2.73, 24.04], [2.73, 0.0, 24.04], [4.13, 4.14, 25.68], [1.33, 1.32, 25.69], [5.08, 0.2, 26.72], [2.74, 2.72, 27.11], [1.53, 4.3, 28.46], [3.96, 1.16, 28.46], [0.02, 2.74, 29.6], [2.72, 5.46, 7.0], [1.13, 7.08, 7.42], [4.31, 9.29, 7.41], [2.72, 8.18, 8.8], [5.45, 5.45, 8.86], [4.03, 6.85, 10.25], [1.42, 9.52, 10.25], [0.0, 8.18, 11.89], [2.73, 5.45, 11.89], [4.12, 9.57, 13.53], [1.33, 6.78, 13.53], [0.0, 5.45, 14.93], [2.73, 8.18, 14.93], [1.33, 9.57, 16.33], [4.12, 6.78, 16.33], [2.73, 5.45, 17.97], [0.0, 8.18, 17.97], [1.4, 6.85, 19.61], [4.05, 9.5, 19.61], [2.73, 8.18, 21.01], [0.0, 5.45, 21.01], [4.05, 6.85, 22.41], [1.4, 9.5, 22.41], [0.0, 8.18, 24.04], [2.73, 5.45, 24.04], [4.09, 9.59, 25.63], [1.42, 6.93, 25.71], [0.39, 5.24, 26.72], [3.01, 8.15, 27.32], [1.35, 9.71, 28.48], [4.12, 6.02, 29.99], [5.11, 8.11, 29.2], [2.72, 10.91, 7.0], [1.13, 12.53, 7.42], [4.31, 14.74, 7.41], [2.72, 13.63, 8.8], [5.45, 10.91, 8.86], [4.03, 12.3, 10.25], [1.42, 14.97, 10.25], [0.0, 13.63, 11.89], [2.73, 10.9, 11.89], [4.12, 15.02, 13.53], [1.33, 12.23, 13.53], [0.0, 10.9, 14.93], [2.73, 13.63, 14.93], [1.33, 15.02, 16.33], [4.12, 12.23, 16.33], [2.73, 10.9, 17.97], [0.0, 13.63, 17.97], [1.4, 12.3, 19.61], [4.05, 14.96, 19.61], [2.73, 13.63, 21.01], [0.0, 10.9, 21.01], [4.05, 12.3, 22.41], [1.4, 14.96, 22.41], [0.0, 13.63, 24.04], [2.73, 10.9, 24.04], [4.03, 14.87, 25.71], [1.36, 12.22, 25.63], [5.44, 10.91, 26.96], [2.42, 13.67, 27.32], [1.37, 15.79, 29.98], [4.09, 12.12, 28.48], [0.32, 13.73, 29.19], [2.75, 15.01, 40.69], [4.11, 1.29, 41.0], [4.11, 4.21, 40.99], [2.74, 2.75, 38.67], [4.11, 5.47, 38.55], [4.11, 0.03, 38.55], [2.75, 15.01, 36.27], [4.11, 1.39, 36.27], [4.11, 4.1, 36.27], [2.75, 2.75, 33.94], [4.11, 5.5, 34.01], [4.1, 16.31, 34.02], [2.77, 6.85, 31.83], [4.12, 1.22, 31.6], [4.1, 4.01, 31.73], [2.75, 6.84, 40.69], [4.11, 9.47, 41.0], [4.11, 12.38, 40.99], [2.74, 10.92, 38.67], [4.11, 13.64, 38.55], [4.11, 8.2, 38.55], [2.75, 6.83, 36.27], [4.11, 9.57, 36.27], [4.11, 12.28, 36.27], [2.74, 10.92, 33.82], [4.11, 13.55, 33.92], [4.11, 8.22, 33.97], [2.72, 15.0, 31.83], [4.11, 9.63, 31.6], [4.1, 12.5, 31.32], [0.02, 15.01, 40.69], [1.39, 1.29, 41.0], [1.39, 4.21, 40.99], [0.02, 2.75, 38.67], [1.38, 5.47, 38.55], [1.39, 0.03, 38.55], [0.02, 15.01, 36.27], [1.38, 1.39, 36.27], [1.38, 4.1, 36.27], [0.02, 2.75, 33.94], [1.39, 5.54, 34.02], [1.38, 16.34, 34.01], [0.02, 6.81, 31.87], [1.41, 1.47, 31.73], [1.39, 4.26, 31.6], [0.02, 6.84, 40.69], [1.39, 9.47, 41.0], [1.39, 12.38, 40.99], [0.02, 10.92, 38.67], [1.38, 13.64, 38.55], [1.39, 8.2, 38.55], [0.02, 6.83, 36.27], [1.38, 9.57, 36.27], [1.38, 12.28, 36.27], [0.02, 10.93, 33.86], [1.38, 13.62, 33.98], [1.39, 8.3, 33.92], [0.03, 15.03, 31.87], [1.39, 9.34, 31.31], [1.38, 12.21, 31.6]], "relaxed_positions_A": [[2.72, 0.0, 7.0], [1.13, 1.62, 7.42], [4.31, 3.84, 7.41], [2.72, 2.73, 8.8], [5.45, 0.0, 8.86], [4.03, 1.4, 10.25], [1.42, 4.07, 10.25], [0.0, 2.73, 11.89], [2.73, 0.0, 11.89], [4.12, 4.12, 13.53], [1.33, 1.33, 13.53], [0.0, 0.0, 14.93], [2.73, 2.73, 14.93], [1.33, 4.12, 16.33], [4.12, 1.33, 16.33], [2.73, 0.0, 17.97], [0.0, 2.73, 17.97], [1.4, 1.4, 19.61], [4.05, 4.05, 19.61], [2.73, 2.73, 21.01], [0.0, 0.0, 21.01], [4.05, 1.4, 22.41], [1.4, 4.05, 22.41], [0.0, 2.73, 24.04], [2.73, 0.0, 24.04], [4.13, 4.13, 25.69], [1.34, 1.33, 25.69], [5.11, 0.19, 26.75], [2.74, 2.72, 27.11], [1.55, 4.32, 28.45], [3.94, 1.14, 28.46], [0.02, 2.73, 29.55], [2.72, 5.46, 7.0], [1.13, 7.08, 7.42], [4.31, 9.29, 7.41], [2.72, 8.18, 8.8], [5.45, 5.45, 8.86], [4.03, 6.85, 10.25], [1.42, 9.52, 10.25], [0.0, 8.18, 11.89], [2.73, 5.45, 11.89], [4.12, 9.57, 13.53], [1.33, 6.78, 13.53], [0.0, 5.45, 14.93], [2.73, 8.18, 14.93], [1.33, 9.57, 16.33], [4.12, 6.78, 16.33], [2.73, 5.45, 17.97], [0.0, 8.18, 17.97], [1.4, 6.85, 19.61], [4.05, 9.5, 19.61], [2.73, 8.18, 21.01], [0.0, 5.45, 21.01], [4.05, 6.85, 22.41], [1.4, 9.5, 22.41], [0.0, 8.18, 24.04], [2.73, 5.45, 24.04], [4.09, 9.61, 25.69], [1.4, 6.92, 25.7], [0.36, 5.25, 26.75], [2.97, 8.11, 27.32], [1.34, 9.67, 28.57], [4.22, 5.83, 29.9], [4.94, 8.21, 29.27], [2.72, 10.91, 7.0], [1.13, 12.53, 7.42], [4.31, 14.74, 7.41], [2.72, 13.63, 8.8], [5.45, 10.91, 8.86], [4.03, 12.3, 10.25], [1.42, 14.97, 10.25], [0.0, 13.63, 11.89], [2.73, 10.9, 11.89], [4.12, 15.02, 13.53], [1.33, 12.23, 13.53], [0.0, 10.9, 14.93], [2.73, 13.63, 14.93], [1.33, 15.02, 16.33], [4.12, 12.23, 16.33], [2.73, 10.9, 17.97], [0.0, 13.63, 17.97], [1.4, 12.3, 19.61], [4.05, 14.96, 19.61], [2.73, 13.63, 21.01], [0.0, 10.9, 21.01], [4.05, 12.3, 22.41], [1.4, 14.96, 22.41], [0.0, 13.63, 24.04], [2.73, 10.9, 24.04], [4.05, 14.89, 25.7], [1.36, 12.19, 25.68], [5.44, 10.91, 27.04], [2.46, 13.72, 27.31], [1.28, 15.97, 29.9], [4.09, 12.16, 28.57], [0.47, 13.64, 29.25], [2.75, 15.01, 40.62], [4.11, 1.28, 40.93], [4.11, 4.2, 40.93], [2.75, 2.74, 38.6], [4.11, 5.46, 38.48], [4.11, 0.02, 38.48], [2.75, 15.0, 36.2], [4.11, 1.39, 36.2], [4.11, 4.09, 36.2], [2.75, 2.74, 33.9], [4.14, 5.49, 33.94], [4.08, 16.28, 33.93], [2.9, 6.89, 31.67], [4.1, 1.29, 31.59], [4.1, 4.04, 31.67], [2.75, 6.83, 40.62], [4.11, 9.46, 40.93], [4.11, 12.37, 40.93], [2.75, 10.92, 38.6], [4.11, 13.64, 38.48], [4.11, 8.2, 38.48], [2.75, 6.83, 36.2], [4.11, 9.56, 36.2], [4.11, 12.27, 36.2], [2.75, 10.92, 33.79], [4.08, 13.54, 33.84], [4.14, 8.2, 33.93], [2.61, 14.94, 31.68], [4.12, 9.6, 31.58], [4.08, 12.39, 31.31], [0.03, 15.01, 40.62], [1.39, 1.28, 40.93], [1.39, 4.2, 40.93], [0.02, 2.74, 38.6], [1.38, 5.46, 38.48], [1.39, 0.02, 38.48], [0.02, 15.0, 36.2], [1.38, 1.39, 36.2], [1.39, 4.09, 36.2], [0.02, 2.74, 33.9], [1.42, 5.55, 33.93], [1.36, 16.34, 33.94], [0.01, 6.85, 31.75], [1.39, 1.43, 31.66], [1.39, 4.19, 31.59], [0.03, 6.83, 40.62], [1.39, 9.46, 40.93], [1.39, 12.37, 40.93], [0.02, 10.92, 38.6], [1.38, 13.64, 38.48], [1.39, 8.2, 38.48], [0.02, 6.83, 36.2], [1.38, 9.56, 36.2], [1.39, 12.27, 36.2], [0.02, 10.92, 33.81], [1.36, 13.63, 33.93], [1.41, 8.29, 33.83], [0.04, 14.98, 31.76], [1.4, 9.44, 31.3], [1.36, 12.24, 31.56]], "largest_force_eV_per_A": 0.062}, "notes_on_the_results": {"known_limit": "Against measurements of liquid metals on crystals with a gap, this method's works of separation did worse than predicting no change. They are those of ideal, clean faces, and can be many times the measured ones, above all on diamond, SiC and nitrides. Our DFT code often warns that a k-mesh, which is shifted off Γ, lacks the crystal's symmetry. For 107 bulk crystals with that warning, the HSE06 gaps were within 0.1 eV of VASP's. Its effect on the slabs is untested. ", "warnings": ["Ag₂ZnSnS₄'s bare levels, and so the dipole, are those of its partly filled plane, and may be far from a real surface's. So may the line-up, where the crystals hardly bond.", "The joined cell has rearranged, moving an atom of S in Ag₂ZnSnS₄ by 1.7 Å, and another search could end elsewhere.", "The crystals have begun to react or mix, and the values include that. These atoms have lost at least half of their shortest bonds to their own crystal, and are bonded to the other: 2 S of Ag₂ZnSnS₄ (from Zn to Nb)."]}, "run_times": ["structure search with the learned potential PET-MAD and D3 (156 atoms): 310 s on 16 vCPUs (Intel Xeon).", "r²SCAN+rVV10 potentials and edges of a bulk crystal in our DFT code (8 atoms): 5 s on 16 vCPUs (AMD EPYC).", "HSE06 band edges of a bulk crystal in our DFT code (8 atoms): 12 s on 16 vCPUs (AMD EPYC).", "r²SCAN+rVV10 relaxation of a slab in our DFT code, 3 runs (60 to 156 atoms): 143 to 994 s each on 16 vCPUs (Intel Xeon).", "r²SCAN+rVV10 single point of a slab in our DFT code, 3 runs (60 to 156 atoms): 183 to 456 s each on 16 vCPUs (Intel Xeon)."]}